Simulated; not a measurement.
{"material": "F-43m SiGe(110) on I-42d ZnGeP₂(110)", "family": "junctions of semiconductors and insulators", "design": {"substrate": "ZnGeP2", "film": "SiGe", "fit": 1}, "method": "One abrupt interface between two stoichiometric slabs in vacuum, at 0 K, with the film strained to the substrate. Indices are on the axes of each space group's standard setting. Each crystal was relaxed beforehand in r²SCAN+rVV10 in VASP. The learned potential PET-MAD ranked its faces and endings, and with D3 chose the arrangement, and but for magnetic metals and some other magnets set the film's thinning and inner displacements and each slab's far face, which DFT holds as they are. r²SCAN+rVV10 in our DFT code (PAW, 480 eV, dipole correction) relaxed up to 6 Å on each side of the interface, and the same atoms of each slab alone, for up to three pairs of endings. The values are those of the pair with the highest work of separation less the cost of its two cuts, which is the potential's less what the bare slabs gain in DFT. Band edges are those of the unstrained bulk crystals in HSE06, plus any spin–orbit shift from r²SCAN in VASP, lined up by the atoms' potentials in each slab's middle, and followed to the interface along any field there.", "check_against_measurements": {"summary": "The valence offsets were compared with published measurements on 103 pairs, whatever face was measured, and the conduction offsets on 40, many of them derived from measured gaps. They were 0.91 and 0.93 eV off (root mean square). Half of the valence offsets were within 0.38 eV, but 19 missed by over 1 eV, and the worst by 3.9 eV. Sorted afterwards, those with a face that is said to be made neutral by a partly filled plane, or with a warning of a field, did no better than predicting no change, and those with a gap of over 6 eV were about 1.2 eV off. The work and the dipole are unchecked. About a fifth of the library was added after this comparison: most of its magnets, ordered alloys and semimetals, every crystal of over 24 atoms, and those with Pr, Nd or a noble gas.", "properties": {"valence offset": {"bar": "missed, with a mean error in a change of 0.92 eV, against a bar of 0.35 and 1.76 for predicting no change", "least_change_taken_as_resolved": "0.95 eV"}, "conduction offset": {"bar": "missed, with a mean error in a change of 0.70 eV, against a bar of 0.35 and 1.42 for predicting no change", "least_change_taken_as_resolved": "0.95 eV"}}}, "known_limit": "Our DFT code often warns that a k-mesh, which is shifted off Γ, lacks the crystal's symmetry. For 107 bulk crystals with that warning, the HSE06 gaps were within 0.1 eV of VASP's. Its effect on the slabs is untested.", "warnings": ["Nothing tests how far the two crystals would react in time, or whether this interface could be grown. Other faces, endings or oxygen contents can give very different values."], "caution": "Some of these results are doubtful; see the notes after them.", "substrate": {"formula": "ZnGeP2", "space_group": "I-42d", "lattice_lengths_A": [5.432, 5.432, 10.681], "face": "(110)", "cells_in_the_ending": 1, "outer_planes_before_relaxing": "ZnGeP₂, ZnGeP₂ at 1.9 Å", "on_the_relaxed_bare_face": "each element's outermost atom lies at a depth of 0.0 Å for P, 0.7 Å for Zn and 0.8 Å for Ge", "hse06_gap_eV": 1.87, "r2scan_rvv10_gap_without_spin_orbit_coupling_eV": 1.39, "spin_orbit_coupling_included": true, "bare_ionisation_energy_eV": 5.7, "bare_electron_affinity_eV": 3.83}, "film": {"formula": "SiGe", "space_group": "F-43m", "lattice_lengths_A": [5.53, 5.53, 5.53], "face": "(110)", "cells_in_the_ending": 1, "outer_planes_before_relaxing": "SiGe, SiGe at 2.0 Å", "on_the_relaxed_bare_face": "each element's outermost atom lies at a depth of 0.0 Å for Ge and 0.8 Å for Si", "note": "The lattice lengths are the unstrained crystal's, and the bare levels the strained film's.", "hse06_gap_eV": 1.01, "r2scan_rvv10_gap_without_spin_orbit_coupling_eV": 0.72, "spin_orbit_coupling_included": true, "bare_ionisation_energy_eV": 5.02, "bare_electron_affinity_eV": 4.01}, "fit": "2 cells of SiGe(110) on 1 of ZnGeP₂(110), with [1-1-2] along [1-11], in 41.0 Å² and 100 atoms; the film is strained by −1.8% and −3.4% in the plane and +2.0% along its normal", "values": {"valence_offset_eV": 0.75, "conduction_offset_eV": -0.11, "work_of_separation_J_per_m2": 2.55, "shortest_distance_across_A": 2.25, "interface_dipole_eV": 0.08, "alignment": "between types I and II, as the two conduction edges are nearly level"}, "standard_errors": {}, "definitions": {"valence_offset_eV": "The film's valence edge less the substrate's.", "conduction_offset_eV": "The film's conduction edge less the substrate's.", "work_of_separation_J_per_m2": "The energy to part the interface into two relaxed slabs, with the film still strained.", "shortest_distance_across_A": "The shortest distance between an atom of the substrate and one of the film.", "interface_dipole_eV": "How far joining raises the film's levels against the substrate's, from where a common vacuum level puts them."}, "search": ["the learned potential PET-MAD, with D3's dispersion, relaxed 32 placings, and has a work of separation of 2.55 J/m² for this one", "ZnGeP₂ ends, before relaxing and in one cell of its face, in ZnGeP₂, ZnGeP₂ at 1.9 Å", "SiGe ends, before relaxing and in one cell of its face, in SiGe, SiGe at 2.0 Å", "the far face of SiGe, away from the interface, is capped with hydrogen, which the count of atoms includes"], "other_endings": [], "bonding": "shortest distance across 2.25 Å (Si–P, the film's atom first); contacts within 1.17 times their covalent radii and 0.7 Å of both atoms' shortest: Si–P 4.9 per nm² at 2.25–2.29 Å, Ge–Zn 2.4 per nm² at 2.38 Å, Ge–Ge 2.4 per nm² at 2.45 Å", "structure": {"cell_A": [[6.579, 0.0, 0.0], [-2.093, 6.237, 0.0], [0.0, 0.0, 60.48]], "symbols": "P Zn Ge P P Zn Ge P P Zn Ge P P Zn Ge P P Zn Ge P P Zn Ge P P Zn Ge P P Zn Ge P P Zn Ge P P Zn Ge P P Zn Ge P P Zn Ge P Ge Si Ge Si Ge Si Ge Si Ge Si Ge Si Ge Si Ge Si Ge Si Ge Si Ge Si Ge Si H H Ge Si Ge Si Ge Si Ge Si Ge Si Ge Si Ge Si Ge Si Ge Si Ge Si Ge Si Ge Si H H", "substrate_atoms": 48, "positions_from_the_learned_potential_A": [[3.18, 2.4, 6.98], [5.2, 3.27, 7.69], [3.02, 0.32, 7.71], [-1.11, 5.59, 7.22], [2.27, 5.44, 9.21], [2.29, 3.08, 9.12], [6.55, 0.01, 9.21], [0.05, 2.34, 9.27], [-1.04, 5.46, 11.15], [1.18, 6.23, 11.18], [-1.04, 3.13, 11.17], [3.33, 2.36, 11.16], [0.05, 2.35, 13.07], [0.0, 0.0, 13.08], [2.24, 3.12, 13.08], [2.27, 5.44, 13.1], [3.32, 2.33, 14.99], [-1.05, 3.12, 15.0], [3.29, 0.0, 15.0], [-1.0, 5.47, 15.02], [2.29, 5.47, 16.91], [2.24, 3.12, 16.92], [0.0, 0.0, 16.92], [0.03, 2.33, 16.94], [-1.02, 5.44, 18.83], [3.29, 0.0, 18.84], [-1.05, 3.12, 18.84], [3.34, 2.35, 18.86], [0.05, 2.35, 20.75], [0.0, 0.0, 20.76], [2.24, 3.12, 20.76], [2.27, 5.44, 20.78], [3.32, 2.33, 22.67], [5.53, 3.12, 22.68], [3.29, 0.0, 22.68], [-1.0, 5.47, 22.7], [2.28, 5.47, 24.59], [2.24, 3.12, 24.59], [4.48, 6.23, 24.59], [0.03, 2.32, 24.64], [-1.02, 5.45, 26.48], [1.19, 6.23, 26.53], [5.5, 3.13, 26.52], [3.31, 2.34, 26.53], [0.08, 2.29, 28.42], [4.48, 6.16, 28.42], [2.3, 3.12, 28.48], [2.28, 5.43, 28.45], [2.45, 5.3, 52.28], [2.43, 2.95, 52.3], [-0.86, 5.32, 50.3], [1.38, 6.07, 50.31], [2.44, 5.31, 48.31], [-1.91, 6.08, 48.31], [-0.85, 5.31, 46.32], [1.38, 6.07, 46.32], [2.44, 5.31, 44.33], [-1.91, 6.07, 44.33], [3.48, 2.19, 42.34], [1.38, 6.07, 42.34], [2.44, 5.31, 40.34], [-1.91, 6.07, 40.34], [-0.85, 5.31, 38.35], [1.38, 6.07, 38.35], [2.44, 5.31, 36.35], [-1.91, 6.07, 36.35], [-0.85, 5.31, 34.37], [1.38, 6.07, 34.35], [2.45, 5.33, 32.36], [-1.89, 6.06, 32.38], [-0.92, 5.39, 30.34], [1.32, 6.05, 30.38], [1.68, 5.86, 53.5], [3.19, 2.41, 53.46], [0.21, 2.18, 52.28], [-1.91, 6.07, 52.3], [3.48, 2.2, 50.3], [-0.86, 2.95, 50.31], [0.19, 2.2, 48.31], [2.42, 2.96, 48.31], [3.48, 2.19, 46.32], [-0.86, 2.96, 46.32], [0.19, 2.19, 44.33], [2.42, 2.96, 44.33], [-0.85, 5.31, 42.34], [-0.86, 2.96, 42.34], [0.19, 2.19, 40.34], [2.42, 2.96, 40.34], [3.48, 2.19, 38.35], [-0.86, 2.96, 38.35], [0.19, 2.19, 36.35], [2.42, 2.96, 36.35], [3.49, 2.19, 34.36], [-0.86, 2.96, 34.34], [0.19, 2.18, 32.33], [2.42, 2.96, 32.38], [3.5, 2.18, 30.41], [-0.87, 3.05, 30.35], [-0.56, 2.74, 53.5], [-1.15, 5.53, 53.46]], "relaxed_positions_A": [[3.18, 2.4, 6.98], [5.2, 3.27, 7.69], [3.02, 0.32, 7.71], [-1.11, 5.59, 7.22], [2.27, 5.44, 9.21], [2.29, 3.08, 9.12], [6.55, 0.01, 9.21], [0.05, 2.34, 9.27], [-1.04, 5.46, 11.15], [1.18, 6.23, 11.18], [-1.04, 3.13, 11.17], [3.33, 2.36, 11.16], [0.05, 2.35, 13.07], [0.0, 0.0, 13.08], [2.24, 3.12, 13.08], [2.27, 5.44, 13.1], [3.32, 2.33, 14.99], [-1.05, 3.12, 15.0], [3.29, 0.0, 15.0], [-1.0, 5.47, 15.02], [2.29, 5.47, 16.91], [2.24, 3.12, 16.92], [0.0, 0.0, 16.92], [0.03, 2.33, 16.94], [-1.02, 5.44, 18.83], [3.29, 0.0, 18.84], [-1.05, 3.12, 18.84], [3.34, 2.35, 18.86], [0.05, 2.35, 20.75], [0.0, 0.0, 20.76], [2.24, 3.12, 20.76], [2.27, 5.44, 20.78], [3.32, 2.33, 22.67], [5.53, 3.12, 22.68], [3.29, 0.0, 22.68], [-1.0, 5.47, 22.7], [2.28, 5.47, 24.59], [2.24, 3.12, 24.6], [4.48, 6.23, 24.59], [0.02, 2.32, 24.64], [-1.02, 5.45, 26.49], [1.2, 6.23, 26.53], [5.5, 3.13, 26.54], [3.32, 2.34, 26.54], [0.09, 2.29, 28.43], [4.48, 6.16, 28.42], [2.3, 3.12, 28.48], [2.28, 5.43, 28.45], [2.45, 5.31, 52.28], [2.43, 2.96, 52.29], [-0.85, 5.32, 50.3], [1.39, 6.08, 50.3], [2.44, 5.32, 48.3], [-1.91, 6.08, 48.31], [-0.85, 5.32, 46.31], [1.38, 6.08, 46.32], [2.44, 5.32, 44.32], [-1.91, 6.08, 44.32], [3.49, 2.2, 42.33], [1.38, 6.08, 42.33], [2.44, 5.32, 40.33], [-1.91, 6.08, 40.33], [-0.85, 5.32, 38.34], [1.38, 6.08, 38.34], [2.44, 5.32, 36.34], [-1.91, 6.08, 36.34], [-0.85, 5.32, 34.37], [1.38, 6.08, 34.35], [2.45, 5.33, 32.36], [-1.89, 6.07, 32.39], [-0.92, 5.4, 30.35], [1.32, 6.06, 30.39], [1.68, 5.86, 53.49], [3.19, 2.41, 53.45], [0.21, 2.19, 52.28], [-1.9, 6.08, 52.29], [3.48, 2.2, 50.3], [-0.86, 2.96, 50.3], [0.2, 2.2, 48.3], [2.43, 2.96, 48.31], [3.49, 2.2, 46.31], [-0.86, 2.96, 46.32], [0.2, 2.2, 44.32], [2.43, 2.96, 44.32], [-0.85, 5.32, 42.33], [-0.86, 2.96, 42.33], [0.2, 2.2, 40.33], [2.43, 2.96, 40.33], [3.49, 2.2, 38.34], [-0.86, 2.96, 38.34], [0.2, 2.2, 36.34], [2.43, 2.96, 36.34], [3.49, 2.2, 34.36], [-0.86, 2.96, 34.34], [0.19, 2.18, 32.34], [2.42, 2.97, 32.39], [3.49, 2.19, 30.41], [-0.88, 3.05, 30.37], [-0.56, 2.74, 53.49], [-1.14, 5.53, 53.45]], "largest_force_eV_per_A": 0.013}, "notes_on_the_results": {"warnings": ["Alone, the slab of SiGe has states deep in its gap, as a face that isn't fully reconstructed does. Its bare levels, the dipole and the work may therefore be far from a real surface's, and so may the line-up where the crystals hardly bond."]}, "run_times": ["structure search with the learned potential PET-MAD and D3 (100 atoms): 175 s on 16 vCPUs (AMD EPYC).", "r²SCAN+rVV10 potentials and edges of a bulk crystal in our DFT code, 2 runs (2 to 8 atoms): 3 to 5 s each on 16 vCPUs (AMD EPYC).", "HSE06 band edges of a bulk crystal in our DFT code, 2 runs (2 to 8 atoms): 4 to 21 s each on 16 vCPUs (AMD EPYC).", "r²SCAN+rVV10 relaxation of a slab in our DFT code, 3 runs (48 to 100 atoms): 81 to 350 s each on 16 vCPUs (AMD EPYC, Intel Xeon).", "r²SCAN+rVV10 single point of a slab in our DFT code, 3 runs (48 to 100 atoms): 22 to 176 s each on 16 vCPUs (AMD EPYC, Intel Xeon)."]}